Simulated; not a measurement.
{"property": "cleavage with guests", "host": "Cu", "host_structure": "fcc", "plane": "(1 1 1)", "guest": "H between sites", "coverage": "9.04 per nm², which is 1 in 2 of the plane's own cells", "series": ["The cleavage of fcc Cu on (1 1 1), with guests between sites, 1 in 2 cells", "The cleavage of fcc Cu on (1 1 1), with H between sites"], "definition": "The guests lie in an ordered sheet at the cut. The work of separation is the energy to part the crystal at a cut, per unit area, and so is the sum of the two new faces' energies. The rigid one moves the two sides apart with no atom relaxed, and the traction is its slope with the opening. The relaxed work's change for each guest is the guest's energy on the new face less that in the crystal, which is the segregation energy in Rice and Wang's theory of embrittlement. A negative one weakens the crystal. The number of guests is fixed, as in a fast fracture, and every cell is neutral. The relaxed work takes them from their lowest form in the crystal to their lowest on a face, and the rigid one parts the crystal as it has relaxed around them. The rigid values are those of one cut. The cut one layer further along, or one that leaves the guests on the other half, can be weaker. Other defects of the same atoms in the crystal, such as a guest on a host atom's site, with that atom pushed out, weren't searched, and may be lower. The z axis is the plane's normal, so a slab's upper face is (1 1 1).", "method": "r²SCAN in VASP 6.6.1 (a patched build), on 14 sites that are 14.4 Å thick, in a cell of 2.53 × 4.38 Å, with about 12.5 Å of vacuum once they're apart. The learned potential PET-MAD ranked the plane's cuts, of which r²SCAN's lowest was taken, and searched the clean faces for a reconstruction in this cell. It then relaxed the guest from a grid over the faces and from just under them, and from the crystal's empty spheres near the cut, in 126 relaxations. r²SCAN relaxed the lowest forms, and every value and structure here is DFT's. In the crystal the plane's lattice and the cell's lean were held, and its height relaxed on the coarser mesh, so the traction at no opening isn't quite zero. The guest was given no moment of its own in its relaxations. Proposed forms in which a layer peels off, or a whole dense plane of a clean face slides onto other sites, were left out, since in a metastable crystal they begin another phase. The slab's middle, with 2 of its atoms, was held as in the crystal. The rest was relaxed on 72 k-points, and the energy is on 216 k-points, with Methfessel–Paxton smearing of 0.3 eV and, where its faces differ, a dipole correction. A relaxation had that only if the slab has a gap and its two vacuum levels differ by over 1 eV. The closed cell has the same points in the plane, and its cut was opened by lengthening its third vector, with fewer points along that as it opens, which can move the curve's tail by up to 3% of the work. All values are from plane waves to 600 eV and the PAW datasets Cu_GW and H_GW. Stresses were corrected for the basis's Pulay stress. The clean cells were run without spin. PBEsol, RPBE and r²SCAN+rVV10 repeated the key energies, and the traction at r²SCAN's peak, as single points on its structures, strained to their own lattices, but for r²SCAN+rVV10, which is on r²SCAN's. The other functionals had the starting moments of r²SCAN's magnetic states, and tried no others. Bader's charges are from critic2. Neighbours are listed out to 3.08 Å, or to 1.22 times the nearest one's distance if that is more, and gaps are those on the k-mesh. There is no spin–orbit coupling, zero-point motion or temperature.", "known_errors": "On the cases calculated so far, the main method passed its check against published measurements, most of them taken from abstracts or at second hand: against hydrogen's measured heats of adsorption on metals, less those of solution, the sign was right in 16 of 16. The size was off by 27% (0.19 eV) at the median of 16, and typically 1.3 times the measured one, and the order was right in 96% of the pairs whose measurements differ by over 30%. In a few tests, a finer k-mesh, a thicker slab or single points in a second code, our DFT code, moved a guest's change in the relaxed work by about 0.01 eV, or under 1% of its cell's work. A harder search of 9 random cases moved none by over 0.01 eV. Those forms are included, but a face, or a guest on a site, may have a lower one too. The changes in the rigid work and the traction depend far more on the guest's form, and on how it lies to the cut: with N in AlN, two equally low forms give the first as 0.0 and −1.0 eV. ", "change_in_the_relaxed_work_eV_per_guest": {"r2SCAN": -0.75, "PBEsol": -0.66, "RPBE": -0.64, "r2SCAN+rVV10": -0.75}, "agreement_on_that_change": "The methods agree on the sign. They span 0.11 eV, or 16% of their mean size.", "change_in_the_relaxed_work_percent": {"r2SCAN": -34.8, "PBEsol": -29.4, "RPBE": -39.2, "r2SCAN+rVV10": -29.3}, "change_in_the_rigid_work_eV_per_guest": {"r2SCAN": -0.6, "PBEsol": -0.53, "RPBE": -0.47, "r2SCAN+rVV10": -0.6}, "change_in_the_peak_traction_percent": {"r2SCAN": -22.8, "PBEsol": -17.6, "RPBE": -17.9, "r2SCAN+rVV10": -21.5}, "agreement_on_the_traction's_change": "The methods agree on the sign. They span 5.2 percentage points, or 26% of their mean size.", "relaxed_work_of_separation_J_per_m2": {"with_guests": {"r2SCAN": 2.05, "PBEsol": 2.32, "RPBE": 1.353, "r2SCAN+rVV10": 2.63}, "clean": {"r2SCAN": 3.14, "PBEsol": 3.29, "RPBE": 2.23, "r2SCAN+rVV10": 3.73}}, "peak_traction_GPa": {"with_guests": {"r2SCAN": 17.2, "PBEsol": 19.4, "RPBE": 14.2, "r2SCAN+rVV10": 18.9}, "clean": {"r2SCAN": 22.2, "PBEsol": 23.6, "RPBE": 17.3, "r2SCAN+rVV10": 24.1}}, "cut": {"bonds_broken_in_the_cell": "6 Cu–Cu of 2.53 Å", "outermost_atoms": "2 Cu on both faces", "gap_between_its_atomic_planes_ang": 2.06}, "perfect_crystal_r2SCAN": {"space_group": "Fm-3m (225)", "conventional_cell_to_which_the_indices_refer": {"a_ang": 3.573}, "atoms": [{"element": "Cu", "neighbours_ang": "12 Cu at 2.527", "bader_charge_e": 0.0}]}, "guest_in_the_crystal_r2SCAN": {"distance_from_the_cut's_middle_ang": 0.0, "neighbours_ang": "2 Cu at 1.830, 4 Cu at 1.849, 2 H at 2.527", "bader_charge_e": -0.28, "expansion_along_the_normal_ang": 0.17, "starts_on_the_coarser_mesh": [{"start": "one of the search's", "ended": "as the one given"}, {"start": "one of the search's", "energy_eV": 0.14, "distance_from_the_cut's_middle_ang": 0.43, "neighbours_ang": "2 Cu at 1.646, 2 Cu at 1.671, 2 H at 2.527, 2 Cu at 2.931, 2 Cu at 2.969, 1 Cu at 2.985, 4 Cu at 3.015"}, {"start": "a shake of the best", "energy_eV": 0.0}], "structure": {"cell_ang": [[2.527, 0.0, 0.0], [0.0, 4.376, 0.0], [-1.263, 0.729, 14.616]], "atoms_ang": ["Cu 1.264 0.668 1.105", "Cu 2.527 1.428 3.178", "Cu 3.791 2.162 5.241", "Cu 5.054 2.896 7.305", "Cu 6.318 3.633 9.365", "Cu 7.581 4.368 11.436", "Cu 8.844 5.078 13.514", "Cu 2.527 2.902 1.092", "Cu 3.791 3.612 3.170", "Cu 5.054 4.348 5.241", "Cu 6.318 5.085 7.302", "Cu 7.581 5.818 9.365", "Cu 8.844 6.552 11.428", "Cu 10.108 7.312 13.501", "H 7.581 5.814 -0.005"]}}, "guest_on_a_face_r2SCAN": {"face": "upper", "height_over_the_host's_outermost_atom_ang": 0.85, "neighbours_ang": "2 Cu at 1.694, 1 Cu at 1.731, 2 H at 2.527, 2 Cu at 3.063, 1 Cu at 3.077", "bader_charge_e": -0.28, "work_function_eV": 4.84, "starts_on_the_coarser_mesh": [{"start": "one of the search's", "ended": "as the one given"}, {"start": "a shake of the best", "energy_eV": 0.0}], "structure": {"cell_ang": [[2.527, 0.0, 0.0], [0.0, 4.376, 0.0], [0.0, 0.0, 24.9]], "atoms_ang": ["Cu 1.263 0.721 6.295", "Cu 2.527 1.451 8.337", "Cu 3.790 2.182 10.385", "Cu 5.053 2.918 12.439", "Cu 6.317 3.658 14.495", "Cu 7.580 4.382 16.589", "Cu 8.843 5.097 18.678", "Cu 2.527 2.906 6.297", "Cu 3.790 3.641 8.338", "Cu 5.053 4.371 10.390", "Cu 6.317 5.106 12.439", "Cu 7.580 5.831 14.500", "Cu 8.843 6.574 16.508", "Cu 10.107 7.290 18.579", "H 0.000 1.464 19.527"]}}, "clean_slab_r2SCAN": {"work_function_eV": 4.84, "largest_move_from_the_crystal's_sites_ang": 0.03}, "rigid_opening_with_guests_r2SCAN": {"columns": ["opening_ang", "energy_J_per_m2", "traction_GPa"], "rows": ["0 | 0.0 | 0.56", "0.25 | 0.232 | 14.9", "0.45 | 0.564 | 17.2", "0.65 | 0.9 | 16.0", "0.9 | 1.261 | 12.9", "1.4 | 1.749 | 7.15", "2.2 | 2.102 | 2.44", "apart | 2.282 | –"]}, "rigid_opening_clean_r2SCAN": {"columns": ["opening_ang", "energy_J_per_m2", "traction_GPa"], "rows": ["0 | 0.0 | -0.06", "0.25 | 0.278 | 18.6", "0.45 | 0.699 | 22.2", "0.65 | 1.139 | 21.2", "0.9 | 1.627 | 17.7", "1.4 | 2.323 | 10.6", "2.2 | 2.87 | 4.18", "apart | 3.151 | –"]}, "run_times": ["r²SCAN relaxation of the crystal, in VASP (1 atoms): 227 s on 16 vCPUs (AMD EPYC).", "a search of cuts and their faces on the learned potential PET-MAD (7 atoms): 66 s on 16 vCPUs (Intel Xeon).", "r²SCAN relaxation of a slab, in VASP, 3 runs (7 to 15 atoms): 104 to 548 s each on 16 vCPUs (AMD EPYC).", "r²SCAN relaxation of a slab, from a shake, in VASP, 3 runs (7 to 15 atoms): 236 to 955 s each on 16 vCPUs (AMD EPYC).", "a search of faces in a wider cell on the learned potential PET-MAD (14 atoms): 86 s on 16 vCPUs (Intel Xeon).", "a search of a guest's sites on the learned potential PET-MAD (14 atoms): 66 s on 16 vCPUs (AMD EPYC).", "r²SCAN single point of the closed cell, in VASP, 3 runs (14 to 15 atoms): 194 to 730 s each on 16 vCPUs (AMD EPYC, Intel Xeon).", "r²SCAN single point of a slab, in VASP, 4 runs (14 to 15 atoms): 436 to 561 s each on 16 vCPUs (AMD EPYC, Intel Xeon).", "r²SCAN single point of a partly opened cut, in VASP, 12 runs (14 to 15 atoms): 417 to 1,278 s each on 16 vCPUs (AMD EPYC, Intel Xeon).", "PBEsol relaxation of the crystal, in VASP (1 atoms): 38 s on 16 vCPUs (AMD EPYC).", "PBEsol single point of the closed cell, in VASP, 2 runs (14 to 15 atoms): 325 to 347 s each on 16 vCPUs (AMD EPYC).", "PBEsol single point of a slab, in VASP, 4 runs (14 to 15 atoms): 254 to 426 s each on 16 vCPUs (AMD EPYC, Intel Xeon).", "PBEsol single point of a partly opened cut, in VASP, 2 runs (14 to 15 atoms): 470 to 496 s each on 16 vCPUs (AMD EPYC).", "RPBE relaxation of the crystal, in VASP (1 atoms): 43 s on 16 vCPUs (AMD EPYC).", "RPBE single point of the closed cell, in VASP, 2 runs (14 to 15 atoms): 474 to 603 s each on 16 vCPUs (AMD EPYC, Intel Xeon).", "RPBE single point of a slab, in VASP, 4 runs (14 to 15 atoms): 304 to 544 s each on 16 vCPUs (AMD EPYC, Intel Xeon).", "RPBE single point of a partly opened cut, in VASP, 2 runs (14 to 15 atoms): 465 to 676 s each on 16 vCPUs (AMD EPYC).", "r²SCAN+rVV10 single point of the closed cell, in VASP, 2 runs (14 to 15 atoms): 587 to 697 s each on 16 vCPUs (AMD EPYC).", "r²SCAN+rVV10 single point of a slab, in VASP, 4 runs (14 to 15 atoms): 499 to 787 s each on 16 vCPUs (AMD EPYC).", "r²SCAN+rVV10 single point of a partly opened cut, in VASP, 2 runs (14 to 15 atoms): 1,044 to 1,049 s each on 16 vCPUs (AMD EPYC).", "a search of a guest's sites under the faces on the learned potential PET-MAD (14 atoms): 23 s on 16 vCPUs (Intel Xeon).", "a search of a guest's sites in the crystal on the learned potential PET-MAD (14 atoms): 37 s on 16 vCPUs (Intel Xeon).", "r²SCAN relaxation of the crystal with its guest, in VASP, 2 runs (15 atoms): 204 to 347 s each on 16 vCPUs (AMD EPYC, Intel Xeon).", "r²SCAN relaxation of the crystal with its guest, from a shake, in VASP (15 atoms): 1,117 s on 16 vCPUs (AMD EPYC)."]}